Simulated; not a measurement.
{"formula": "Ti3VRh2", "space_group": "Cmmm", "property": "Bader charges", "method": {"name": "r²SCAN, with Bader's analysis of the density", "program": "our DFT code", "known_error": "In our tests on over 100 crystals, our DFT code's and VASP's mean charges of an element differed by 0.01 e in the median, and by about 0.3 e at most, in perchlorates, where our DFT code's match a calculation with all the electrons."}, "notes": ["Sites are numbered by element in the order of the structure's list, and are given only where an element's atoms differ by 0.05 e or more.", "A Bader charge is not an oxidation state: in a salt it's usually smaller, and in an alloy it also counts how the atoms share the space.", "Our own script averages the atoms' charges, and gives any maximum of the density on a bond between two like atoms of a non-metal or metalloid to those atoms.", "Electrons between the atoms, as in an electride, count as an atom's unless the density has a maximum there.", "The remaining notes are on the crystal's structure and ground state.", "A non-collinear magnetic order, of which none was calculated, may be lower.", "r²SCAN can give a metal moments that are too large, or that the real one lacks, and can choose the wrong order."], "caution": "The crystal's structure or ground state is in some doubt; see the notes after the results.", "structure": {"cell": {"a": 4.399, "b": 13.145, "c": 3.049}, "sites": [["Ti", "2a", 0, 0, 0], ["Ti", "4i", 0, 0.3355, 0], ["V", "2c", 0.5, 0, 0.5], ["Rh", "4j", 0, 0.1676, 0.5]], "relaxed_in": "r²SCAN", "starting_structure": "a guess, made by putting other elements into another crystal's structure, and relaxing or resizing it with learned potentials"}, "values": {"mean_charges_e": {"Ti": 1.19, "V": -0.2, "Rh": -1.69}, "charges_of_unlike_sites_e": {"Ti1": 1.12, "Ti2": 1.23}, "mean_basin_volumes_Å3": {"Ti": 10.4, "V": 14.9, "Rh": 21.0}}, "ground_state": {"method": "r²SCAN", "program": "our DFT code", "energy_above_hull_meV_per_atom": 2, "magnetic_order": "antiferromagnetic"}, "notes_on_the_results": {"notes": ["The remaining notes are on the crystal's structure and ground state.", "In its magnetic order, a distortion shifts atoms by up to 0.02 Å, which is averaged out in the structure that is given."]}, "run_times": {"this_property": ["Our DFT code, r²SCAN single point with Bader charges (24 atoms, 288 k-points, spin-polarised): 1.9 min on 16 vCPUs (AMD EPYC)."]}}